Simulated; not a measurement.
{"formula": "BaI2F8", "space_group": "I-4", "property": "orbital make-up of the electronic states", "method": {"name": "r²SCAN, with Löwdin's projections of the states", "program": "our DFT code", "known_error": "In our tests on 61 crystals, our DFT code and VASP agreed within 0.05 eV on a centre and 1 point on a share nine times in ten, but another choice of orbitals often changes a share by 10 to 60% of itself, and typically moves a centre by 0.1 eV, or by 0.3 for an early metal's d and 0.7 for a metal's p."}, "notes": ["Our DFT code projects the states on free atoms' orbitals, made orthogonal by Löwdin's method, and our own script averages over energy, so counts and shares are approximate.", "A shell's centre is the mean energy of the middle 80% of its filled states, over all its element's atoms, and its marks are the means around their 10% and 90% points. Its count includes its share of the bonds, so a formally empty shell has one too.", "What a shell has below the lowest energy that is counted, as in the 2s bands of N, O and F, is left out, so its count can be short.", "Energies are from the valence-band top, and states are counted down to −12 eV, or −17 for Ba 5p. A shell may have gaps between its marks, so its centre is a mean and needn't be a level. Weight in a distant band can pull a mark far out, and the centre too.", "The shares of the highest filled and the lowest empty state are means over any states that are degenerate with them. Those within 0.3 eV can differ, since a flatter band nearby can outweigh that state.", "The rest of the states lies in shells that aren't named, such as most elements' outer s, or in no orbital, as between the atoms. Most metals' empty p shells aren't projected on, so their neighbours' counts and shares take in part of that weight.", "The empty d shell of Ba is projected on for the shares, and not for the counts.", "The d shell of Ba is wide enough to take in part of the neighbours' states, so its weight in the filled states can be too high.", "These states are calculated without spin–orbit coupling, which would split Ba 5p and I 5p.", "The remaining notes are on the crystal's structure and ground state.", "The gap of a halide in r²SCAN is typically 25 to 35% too narrow, by our tests."], "structure": {"cell": {"a": 9.902, "c": 8.647}, "sites": [["Ba", "2a", 0, 0, 0], ["Ba", "2c", 0, 0.5, 0.25], ["I", "8g", 0.1542, 0.2236, 0.6336], ["F", "8g", 0.0153, 0.8423, 0.7401], ["F", "8g", 0.0454, 0.3562, 0.5041], ["F", "8g", 0.0846, 0.7577, 0.2243], ["F", "8g", 0.157, 0.2324, 0.0475]], "relaxed_in": "r²SCAN", "starting_structure": "a guess, made by putting other elements into another crystal's structure, and relaxing or resizing it with learned potentials"}, "values": {"filled_shells": {"Ba 5p": {"electrons_per_atom": 6.0, "centre_eV": -10.59, "lower_mark_eV": -10.7, "upper_mark_eV": -9.4}, "I 5p": {"electrons_per_atom": 3.0, "centre_eV": -3.08, "lower_mark_eV": -6.5, "upper_mark_eV": 0.0}, "F 2p": {"electrons_per_atom": 5.5, "centre_eV": -3.72, "lower_mark_eV": -5.9, "upper_mark_eV": -2.4}}, "shares_within_0.3_eV_of_the_valence_band_top_percent": {"I 5p": 69, "F 2p": 30, "the rest": 1}, "shares_within_0.3_eV_of_the_conduction_band_bottom_percent": {"I 5p": 60, "F 2p": 24, "Ba 5d": 3, "the rest": 13}, "shares_of_the_highest_filled_state_percent": {"I 5p": 69, "F 2p": 30, "the rest": 1}, "shares_of_the_lowest_empty_state_percent": {"I 5p": 58, "F 2p": 23, "Ba 5d": 4, "the rest": 15}}, "ground_state": {"method": "r²SCAN", "program": "our DFT code", "energy_above_hull_meV_per_atom": 44, "magnetic_order": "none"}, "notes_on_the_results": {"notes": ["The highest energy at which Ba 5p holds most of the states is −10.40 eV, and the next band begins 3.70 eV above that."]}, "run_times": {"this_property": ["Our DFT code, r²SCAN single point with density of states, 2 runs (22 atoms, 4×4×4 k-mesh, 9×9×9 k-mesh for the density of states): 74 s to 1.9 min each on 16 vCPUs (Intel Xeon).", "Of these, the runs added for the analysis of the shells (methods run: r²SCAN) used 20 vCPU-minutes.", "Of these, the runs added for the analysis of the band edges (methods run: r²SCAN) used 30 vCPU-minutes.", "A calculation may also rest on runs that weren't added for it."]}}